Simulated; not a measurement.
{"series": "Selective deposition: each precursor on a layer of Et₂S [diethyl sulfide] on bare TiN(100)", "what_changes": "the precursor", "about": "These values are gathered from the members' own records, and the series may have further members that aren't given here. A pair of members is compared in the methods that have both. The methods disagree on it if two put it in opposite orders, each by more than any stated margin, and it's otherwise too close to tell if one is within that margin. Signs are counted likewise. A percentage is null where the mean size is within the margin. Agreement between methods doesn't show that they're right.", "quantities": [{"quantity": "the whole precursor's adsorption energy on the full layer, in eV", "methods_and_checks": ["Plane-wave PAW DFT on slabs in the DFT code. Learned potentials proposed the structures, r²SCAN+rVV10 converged them, and any other method is a single point on those. Energies have no zero-point terms. Each member has the fastest of its searched reactions, by transition-state theory at 250 °C and 10 Pa, so the sort can change along the series. A product can fall back until its by-product leaves, or until a further step uses it up, which is assumed to take a second. An H atom that splits off an arriving molecule on a metal is assumed not to return. The layer is one packing in a small periodic cell, on an ideal slab, and a missing molecule repeats in every cell. A real layer has a range of gaps, and boundaries and dirt, and can spread aside to make room. A co-reactant can also change it, as by hydrolysing a silane's remaining ligands. So these numbers don't say whether a real film grows. No barrier in a layer has been checked against a measurement. Forty cases on layers were searched again, from another seed and with twice the effort. In r²SCAN+rVV10, 76 bound states moved by 0.06 eV on average (5% of the binding), and three were lower by 0.2 to 0.9 eV. 126 reactions' tops moved by 0.15 eV (13% of their mean distance from the gas's level): 12 were lower by 0.2 to 1.3 eV, and 14 higher by 0.2 to 1.0. So the fastest rate at 250 °C moved over a hundredfold on 17 of 75 faces. Both searches share their potentials and their rules for sites, and can miss the same path. These are calculated steps on ideal slabs, and no forecast of whether or where a film grows, even where the methods agree. A rule that we built on such steps called 22 of 50 published cases of selective deposition rightly (44%), where always saying “no selectivity” gets 25."], "members": [{"member": "Mo(CO)₆ [hexacarbonylmolybdenum]", "r²SCAN+rVV10": -0.93, "rev-vdW-DF2": -0.84, "optB88-vdW": -1.12}, {"member": "MoCl₅ [molybdenum pentachloride]", "r²SCAN+rVV10": -3.63, "rev-vdW-DF2": -2.94, "optB88-vdW": -3.25}, {"member": "MoO₂Cl₂ [dichlorodioxomolybdenum]", "r²SCAN+rVV10": -3.03, "rev-vdW-DF2": -2.49, "optB88-vdW": -2.77}, {"member": "Ru(EtCp)₂ [bis(ethylcyclopentadienyl)ruthenium]", "r²SCAN+rVV10": -0.82, "rev-vdW-DF2": -0.8, "optB88-vdW": -1.08}, {"member": "RuO₄ [ruthenium tetroxide]", "r²SCAN+rVV10": -5.56, "rev-vdW-DF2": -4.5, "optB88-vdW": -4.93}]}, {"quantity": "the energy of the fastest reaction's top on the full layer, from the reactants, in eV"}, {"quantity": "the whole precursor's adsorption energy on the layer with one molecule missing, in eV", "methods_and_checks": ["Plane-wave PAW DFT on slabs in the DFT code. Learned potentials proposed the structures, r²SCAN+rVV10 converged them, and any other method is a single point on those. Energies have no zero-point terms. Each member has the fastest of its searched reactions, by transition-state theory at 250 °C and 10 Pa, so the sort can change along the series. A product can fall back until its by-product leaves, or until a further step uses it up, which is assumed to take a second. An H atom that splits off an arriving molecule on a metal is assumed not to return. The layer is one packing in a small periodic cell, on an ideal slab, and a missing molecule repeats in every cell. A real layer has a range of gaps, and boundaries and dirt, and can spread aside to make room. A co-reactant can also change it, as by hydrolysing a silane's remaining ligands. So these numbers don't say whether a real film grows. No barrier in a layer has been checked against a measurement. Forty cases on layers were searched again, from another seed and with twice the effort. In r²SCAN+rVV10, 76 bound states moved by 0.06 eV on average (5% of the binding), and three were lower by 0.2 to 0.9 eV. 126 reactions' tops moved by 0.15 eV (13% of their mean distance from the gas's level): 12 were lower by 0.2 to 1.3 eV, and 14 higher by 0.2 to 1.0. So the fastest rate at 250 °C moved over a hundredfold on 17 of 75 faces. Both searches share their potentials and their rules for sites, and can miss the same path. These are calculated steps on ideal slabs, and no forecast of whether or where a film grows, even where the methods agree. A rule that we built on such steps called 22 of 50 published cases of selective deposition rightly (44%), where always saying “no selectivity” gets 25."], "members": [{"member": "Mo(CO)₆ [hexacarbonylmolybdenum]", "r²SCAN+rVV10": -1.23, "rev-vdW-DF2": -0.78, "optB88-vdW": -1.05}, {"member": "MoCl₅ [molybdenum pentachloride]", "r²SCAN+rVV10": -5.46, "rev-vdW-DF2": -4.74, "optB88-vdW": -4.91}, {"member": "MoO₂Cl₂ [dichlorodioxomolybdenum]", "r²SCAN+rVV10": -4.53, "rev-vdW-DF2": -3.87, "optB88-vdW": -4.03}, {"member": "Ru(EtCp)₂ [bis(ethylcyclopentadienyl)ruthenium]", "r²SCAN+rVV10": -1.18, "rev-vdW-DF2": -1.06, "optB88-vdW": -1.34}, {"member": "RuO₄ [ruthenium tetroxide]", "note": "No sound bound state of the whole precursor was found, but a pose reacted as DFT relaxed it."}]}, {"quantity": "the energy of the fastest reaction's top on the layer with one molecule missing, from the reactants, in eV"}]}